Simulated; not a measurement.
{"formula": "LaAg3P2S8", "space_group": "C2/c", "property": "orbital make-up of the electronic states", "method": {"name": "r²SCAN, with Löwdin's projections of the states", "program": "our DFT code", "known_error": "In our tests on 61 crystals, our DFT code and VASP agreed within 0.05 eV on a centre and 1 point on a share nine times in ten, but another choice of orbitals often changes a share by 10 to 60% of itself, and typically moves a centre by 0.1 eV, or by 0.3 for an early metal's d and 0.7 for a metal's p."}, "notes": ["Our DFT code projects the states on free atoms' orbitals, made orthogonal by Löwdin's method, and our own script averages over energy, so counts and shares are approximate.", "A shell's centre is the mean energy of the middle 80% of its filled states, over all its element's atoms, and its marks are the means around their 10% and 90% points. Its count includes its share of the bonds, so a formally empty shell has one too.", "Energies are from the valence-band top, and states are counted down to −12 eV, or −17 for La 5d, P 3p and S 3p. A shell may have gaps between its marks, so its centre is a mean and needn't be a level. Weight in a distant band can pull a mark far out, and the centre too.", "The shares of the highest filled and the lowest empty state are means over any states that are degenerate with them. Those within 0.3 eV can differ, since a flatter band nearby can outweigh that state.", "The rest of the states lies in shells that aren't named, such as most elements' outer s, or in no orbital, as between the atoms. Most metals' empty p shells aren't projected on, so their neighbours' counts and shares take in part of that weight.", "The d shell of La is wide enough to take in part of the neighbours' states, so its weight in the filled states can be too high.", "The f shell of La is empty in the free atom, so its count is mixed in from other states, and its weight in the filled states depends much on the projection.", "r²SCAN puts the empty f levels of La too low, so their share of the lowest empty states can be too high.", "The remaining notes are on the crystal's structure and ground state.", "r²SCAN puts Cu's and Ag's filled d levels too high, so such a compound's gap is typically 0.6 to 1.1 eV too narrow, and can close."], "values": {"filled_shells": {"Ag 4d": {"electrons_per_atom": 9.9, "centre_eV": -3.04, "lower_mark_eV": -4.2, "upper_mark_eV": -1.4}, "La 5d": {"electrons_per_atom": 1.7, "centre_eV": null, "lower_mark_eV": null, "upper_mark_eV": -1.0}, "La 4f": {"electrons_per_atom": 0.2, "centre_eV": -1.73, "lower_mark_eV": -4.3, "upper_mark_eV": -0.5}, "P 3p": {"electrons_per_atom": 2.8, "centre_eV": null, "lower_mark_eV": null, "upper_mark_eV": -4.1}, "S 3p": {"electrons_per_atom": 4.6, "centre_eV": -2.85, "lower_mark_eV": -6.2, "upper_mark_eV": -0.7}}, "shares_within_0.3_eV_of_the_valence_band_top_percent": {"S 3p": 71, "Ag 4d": 24, "La 5d": 1, "P 3p": 1, "La 4f": 1, "the rest": 3}, "shares_within_0.3_eV_of_the_conduction_band_bottom_percent": {"La 5d": 28, "S 3p": 26, "La 4f": 14, "P 3p": 3, "Ag 4d": 1, "the rest": 29}, "shares_of_the_highest_filled_state_percent": {"S 3p": 69, "Ag 4d": 24, "La 5d": 2, "La 4f": 1, "the rest": 3}, "shares_of_the_lowest_empty_state_percent": {"La 5d": 27, "S 3p": 26, "La 4f": 9, "P 3p": 4, "Ag 4d": 1, "the rest": 33}}, "structure": {"cell": {"a": 16.995, "b": 9.477, "c": 9.63, "beta": 123.26}, "sites": [["Ag", "4e", 0, 0.0688, 0.25], ["Ag", "8f", 0.1488, 0.1105, 0.7663], ["La", "4e", 0, 0.4631, 0.25], ["P", "8f", 0.1003, 0.2504, 0.0679], ["S", "8f", 0.0402, 0.3131, 0.5756], ["S", "8f", 0.1256, 0.0516, 0.0173], ["S", "8f", 0.1391, 0.2494, 0.3094], ["S", "8f", 0.172, 0.3988, 0.0269]], "relaxed_in": "r²SCAN", "starting_structure": "a guess, made by putting other elements into another crystal's structure, and relaxing or resizing it with learned potentials"}, "ground_state": {"method": "r²SCAN", "program": "our DFT code", "energy_above_hull_meV_per_atom": 12, "magnetic_order": "none"}, "notes_on_the_results": {"notes": ["Part of La 5d lies far down, among the s bands, which pull its lower mark down to −12.2 eV, and can pull its centre too, which comes out at −3.75 eV, so neither is given as a value.", "Part of P 3p lies far down, among the s bands, which pull its lower mark down to −13.3 eV, and can pull its centre too, which comes out at −8.02 eV, so neither is given as a value."]}, "run_times": {"this_property": ["Our DFT code, r²SCAN single point with density of states (28 atoms, 48 k-points, 448-point k-mesh for the density of states): 95 s on 16 vCPUs (AMD EPYC)."]}}